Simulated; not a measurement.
{"property": "binding of a point defect to a dislocation", "host": "Rh", "host_structure": "fcc", "dislocation": "1/2⟨110⟩ 60° dislocation", "burgers_vector": "1/2⟨110⟩, 2.67 Å long", "line": "⟨110⟩", "glide_plane": "{111}", "defect": "interstitial B", "series": ["Interstitials at the 1/2⟨110⟩ 60° dislocation in Rh, by defect", "Interstitial B at the dislocations of Rh, by dislocation", "Interstitial B at the 1/2⟨110⟩ 60° dislocation in fcc elements, by host"], "definition": "The defect's energy in the perfect crystal less that at its best place found at the core, each over the same cell without it, so that a positive value means attraction. The defect is defined by the atoms added and removed, and may take any shape.", "cell": "A periodic cell of 630 atoms, 8.0 Å long along the line, has two straight dislocations of opposite sign. Each lies 24 Å from the nearest other, and the cell was strained to cancel its mean normal stresses across the line, which leaves shear stresses of up to 1.8 GPa. Like dislocations repeat every 41 Å on a glide plane, which makes a split or spread core narrower than a lone one. One dislocation takes the defect.", "method": "Plane-wave PAW DFT in our DFT code, at 0 K, with no vibrations or spin–orbit coupling. Every run has a cutoff of 330 eV (the middle of its fade, and below the program's default for many elements), with our DFT code's larger frozen core for Rh, and Gaussian smearing of 0.25 eV. PBEsol relaxed the structures, at its own lattice. The values in r²SCAN and RPBE are single points on those, scaled to each one's own volume. Each supercell's energy follows our DFT code's search for lower electronic states, magnetic ones included. The reference is a perfect supercell of 243 atoms with the same length along the line. Forces are under 0.02 eV/Å, with the atoms over 11 Å across the line from the defect held, on a 1×1×2 k-mesh that is shifted by a quarter step. Half-shifted meshes of 2×3×8 and 3×3×8 in the two cells, run from the same moments with no new search, change PBEsol's binding by +0.05 eV, which is added to each method's value. They also decide between places within 0.08 eV.", "search": "At the core the learned potential PET-MAD made 72 relaxations, from unlike hollows and other places and from random leaps. DFT relaxed 4 structures: the lowest of those. The perfect crystal was searched likewise, with 1 in DFT.", "known_errors": "This kind of calculation narrowly missed its check against measurements. r²SCAN gave 9 of 13 bindings within a factor of 1.5 (median error 18%), while H in Al, N in Fe, O in Ta and Ag in Al were 36 to 70% too weak. Differences between like cases had 13 of 16 signs right, but a median error of 53%, where 50% was allowed. That covers only the hosts Al, Fe, Ni, Cu, Ag, Ta and W. In a test with embedded-atom potentials, this cell bound a vacancy 15% more strongly in Al and 26% more strongly in Cu than a cell over twice as wide. In 5 DFT repeats, a line at least half as long again changed the binding by 0.015 eV (3%) on average. In 11 random cases, a search twice as wide and from another seed changed none by over 0.03 eV (3%). On nine bindings in Al, Cu, Mo and W, eight of them in smaller cells, r²SCAN in VASP differed by 0.012 eV (2%) on average, and by at most 0.035 eV (9%). On 27 in Al, Nb and Ta it differed by 0.029 eV (4%) on average, and most for Fe, whose moments differed too: by 0.12 eV (14%) in Ta, and by 0.23 eV in Nb, where our DFT code found no binding. In 58 tests of r²SCAN, PBEsol and RPBE on small cells, these settings gave forces within 0.5% of those at 600 eV with the default cores.", "binding_energy_eV": {"PBEsol": 0.8, "r²SCAN": 0.76, "RPBE": 0.67}, "agreement": "All find attraction. They span 0.13 eV, or 17% of their mean size.", "by_place": {"about": "PBEsol's binding at each unlike place that it relaxed, on the relaxations' mesh, plus the finer meshes' change of the best place's binding. So the other rows can be 0.1 eV off.", "columns": ["x from the core's middle (Å)", "y", "the clean site's volume (% over the crystal's)", "nearest atoms", "binding (eV)"], "rows": [[-4.3, 2.3, 5.6, "6 Rh at 2.02–2.14 Å", 0.8], [-5.1, 4.6, 3.4, "6 Rh at 2.01–2.10 Å", 0.56], [6.0, 0.6, 2.7, "6 Rh at 1.97–2.37 Å", 0.48], [-6.3, 0.5, 2.1, "6 Rh at 1.95–2.17 Å", 0.35]]}, "structures_in_PBEsol": {"about": "Of the main states. Atoms are given in Å from the guest, with z along the line, and at the core y normal to {111}. The crystal's nearest neighbours are 2.67 Å apart. An interstitial's clean site is the six nearest atoms of the clean cell. A Löwdin charge depends on its basis, and suits only a comparison of the two places.", "clean_core": {"atoms_unlike_the_crystal's_by_common_neighbour_analysis_in_2.67_ang_of_line": {"hcp": 7, "other": 3}}, "at_the_core": {"ang_from_the_core's_middle": 4.9, "side": "away from the extra half-plane (stretched)", "clean_site's_Voronoi_volume_percent_over_the_crystal's": 5.6, "nearest_atoms": "6 Rh at 2.02–2.14 Å", "host_atoms_that_moved_over_0.3_bonds": 0, "Lowdin_charge_e": -0.69, "moment_added_to_the_cell_muB": 0.0, "atoms": ["B 0.00 0.00 0.00", "Rh 0.86 1.21 -1.37", "Rh -1.09 -1.02 1.36", "Rh -1.05 -1.02 -1.45", "Rh 0.84 1.20 1.45", "Rh 1.80 -1.05 -0.06", "Rh -1.73 1.27 0.03", "Rh 1.70 -1.02 2.64", "Rh -0.75 -3.24 -0.12", "Rh 0.00 3.37 0.11", "Rh -1.68 1.25 -2.67", "Rh 1.71 -1.02 -2.75", "Rh -1.69 1.25 2.72", "Rh 3.30 1.16 0.09", "Rh -3.45 -0.84 -0.06", "Rh 1.43 -3.26 1.20", "Rh 1.43 -3.26 -1.48"]}, "in_the_perfect_crystal": {"nearest_atoms": "6 Rh at 2.02 Å", "host_atoms_that_moved_over_0.3_bonds": 0, "Lowdin_charge_e": -0.69, "moment_added_to_the_cell_muB": 0.0, "atoms": ["B 0.00 0.00 0.00", "Rh -0.82 -1.17 -1.42", "Rh 0.83 1.17 1.42", "Rh 0.83 1.17 -1.42", "Rh -0.83 -1.17 1.42", "Rh -1.65 1.17 0.00", "Rh 1.65 -1.17 0.00", "Rh 1.56 -1.10 2.69", "Rh -1.56 1.10 -2.69", "Rh -1.56 1.11 2.69", "Rh 1.56 -1.11 -2.69", "Rh -3.12 -1.10 0.00", "Rh 3.12 1.10 0.00", "Rh 0.00 -3.31 0.00", "Rh 0.00 3.31 0.00"]}}, "run_times": ["PBEsol relaxation of the host alone in the dipole's cell, with a search for lower electronic states, in our DFT code (630 atoms): 153 s on one H200.", "a search of a defect's sites and shapes, with the learned potential PET-MAD, 2 runs (243 to 630 atoms): 262 to 447 s each on 16 vCPUs (AMD EPYC, Intel Xeon).", "PBEsol relaxation of the defect in the dipole's cell, with a search for lower electronic states, in our DFT code, 4 runs (631 atoms): 135 to 144 s each on one H200.", "PBEsol single point of the host alone in the dipole's cell, on a finer mesh, in our DFT code (630 atoms): 138 s on one H200.", "PBEsol single point of the defect in the dipole's cell, on a finer mesh, in our DFT code (631 atoms): 126 s on one H200.", "r²SCAN single point of the defect in the dipole's cell, with a search for lower electronic states, in our DFT code (631 atoms): 242 s on one H200.", "r²SCAN single point of the host alone in the dipole's cell, with a search for lower electronic states, in our DFT code (630 atoms): 235 s on one H200.", "RPBE single point of the defect in the dipole's cell, with a search for lower electronic states, in our DFT code (631 atoms): 144 s on one H200.", "RPBE single point of the host alone in the dipole's cell, with a search for lower electronic states, in our DFT code (630 atoms): 135 s on one H200.", "PBEsol relaxation of the host alone in the perfect supercell, with a search for lower electronic states, in our DFT code (243 atoms): 627 s on 16 vCPUs (AMD EPYC).", "PBEsol relaxation of the defect in the perfect supercell, with a search for lower electronic states, in our DFT code (244 atoms): 907 s on 16 vCPUs (AMD EPYC).", "PBEsol single point of the host alone in the perfect supercell, on a finer mesh, in our DFT code (243 atoms): 26 s on one H100.", "PBEsol single point of the defect in the perfect supercell, on a finer mesh, in our DFT code (244 atoms): 27 s on one H200.", "r²SCAN single point of the defect in the perfect supercell, with a search for lower electronic states, in our DFT code (244 atoms): 900 s on 16 vCPUs (AMD EPYC).", "r²SCAN single point of the host alone in the perfect supercell, with a search for lower electronic states, in our DFT code (243 atoms): 1,103 s on 16 vCPUs (AMD EPYC).", "RPBE single point of the defect in the perfect supercell, with a search for lower electronic states, in our DFT code (244 atoms): 574 s on 16 vCPUs (AMD EPYC).", "RPBE single point of the host alone in the perfect supercell, with a search for lower electronic states, in our DFT code (243 atoms): 514 s on 16 vCPUs (AMD EPYC)."]}